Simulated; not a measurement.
{"formula": "Y6Mg23Sb", "space_group": "Fm-3m", "property": "plasma frequency and Fermi velocity", "method": {"name": "r²SCAN", "program": "The DFT code and BoltzTraP2 26.3.1", "known_error": "In our tests on 28 metals, its plasma frequencies missed the measured ones by 13% in the median and were mostly too high, most of all in the magnets Fe and FeSn, at 1.7 and 2.6 times the measured."}, "notes": ["BoltzTraP2 interpolated the bands from 1330 irreducible k-points. The sums over the Fermi surface are at 300 K, without spin–orbit coupling. The plasma frequency is Drude's, unscreened. All electrons are taken to have one mean free path λ, which isn't calculated. Correlations that make electrons heavier are left out."], "structure": {"cell": {"a": 14.349}, "sites": [["Y", "24e", 0.2892, 0, 0], ["Mg", "4a", 0, 0, 0], ["Mg", "24d", 0, 0.25, 0.25], ["Mg", "32f", 0.1219, 0.1219, 0.1219], ["Mg", "32f", 0.3315, 0.3315, 0.3315], ["Sb", "4b", 0.5, 0.5, 0.5]], "relaxed_in": "r²SCAN", "starting_structure": "a guess, made by putting other elements into another crystal's structure, and relaxing or resizing it with learned potentials"}, "values": {"plasma_frequency_eV": 2.49, "rms_fermi_velocity_1e5_m_per_s": 3.0, "resistivity_times_mean_free_path_1e-16_ohm_m2": 27.4}, "ground_state": {"method": "r²SCAN", "program": "dft", "energy_above_hull_meV_per_atom": 0, "magnetic_order": "none"}, "notes_on_the_results": {"notes": ["On their own k-mesh, these sums have 0.65 states per eV and atom at the Fermi level."]}, "run_times": {"this_property": ["r²SCAN single point with band energies, 14 runs (30 atoms, 4×4×4 k-mesh): from 11 s (bands at 10 k-points) to 2.9 min (bands at 665 k-points) on 16 vCPUs, summing to 22 min.", "BoltzTraP2, band interpolation and Boltzmann transport, 7 runs (30 atoms, 11 bands): from 3 s (10 irreducible k-points) to 42 s (1,330 irreducible k-points) on 4 vCPUs (AMD EPYC), summing to 77 s.", "Together these used 6.0 vCPU-hours."]}}